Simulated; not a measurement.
{"material": "Pnma Ca₂Ge(100) on Immm Na₂PtO₂(001)", "family": "junctions of semiconductors and insulators", "design": {"substrate": "Na2PtO2", "film": "Ca2Ge", "fit": 1}, "method": "One abrupt interface between two stoichiometric slabs in vacuum, at 0 K, with the film strained to the substrate. Indices are on the axes of each space group's standard setting. Each crystal was relaxed beforehand in r²SCAN+rVV10 in VASP. The learned potential PET-MAD ranked its faces and endings, and with D3 chose the arrangement, and but for magnetic metals and some other magnets set the film's thinning and inner displacements and each slab's far face, which DFT holds as they are. r²SCAN+rVV10 in our DFT code (PAW, 480 eV, dipole correction) relaxed up to 6 Å on each side of the interface, and the same atoms of each slab alone, for up to three pairs of endings. The values are those of the pair with the highest work of separation less the cost of its two cuts, which is the potential's less what the bare slabs gain in DFT. Band edges are those of the unstrained bulk crystals in HSE06, plus any spin–orbit shift from r²SCAN in VASP, lined up by the atoms' potentials in each slab's middle, and followed to the interface along any field there.", "check_against_measurements": {"summary": "The valence offsets were compared with published measurements on 103 pairs, whatever face was measured, and the conduction offsets on 40, many of them derived from measured gaps. They were 0.91 and 0.93 eV off (root mean square). Half of the valence offsets were within 0.38 eV, but 19 missed by over 1 eV, and the worst by 3.9 eV. Sorted afterwards, those with a face that is said to be made neutral by a partly filled plane, or with a warning of a field, did no better than predicting no change, and those with a gap of over 6 eV were about 1.2 eV off. The work and the dipole are unchecked. About a fifth of the library was added after this comparison: most of its magnets, ordered alloys and semimetals, every crystal of over 24 atoms, and those with Pr, Nd or a noble gas.", "properties": {"valence offset": {"bar": "missed, with a mean error in a change of 0.92 eV, against a bar of 0.35 and 1.76 for predicting no change", "least_change_taken_as_resolved": "0.95 eV"}, "conduction offset": {"bar": "missed, with a mean error in a change of 0.70 eV, against a bar of 0.35 and 1.42 for predicting no change", "least_change_taken_as_resolved": "0.95 eV"}}}, "known_limit": "Our DFT code often warns that a k-mesh, which is shifted off Γ, lacks the crystal's symmetry. For 107 bulk crystals with that warning, the HSE06 gaps were within 0.1 eV of VASP's. Its effect on the slabs is untested.", "warnings": ["Nothing tests how far the two crystals would react in time, or whether this interface could be grown. Other faces, endings or oxygen contents can give very different values."], "caution": "Some of these results are doubtful; see the notes after them.", "substrate": {"formula": "Na2PtO2", "space_group": "Immm", "lattice_lengths_A": [3.136, 4.539, 9.351], "face": "(001)", "cells_in_the_ending": 1, "outer_planes_before_relaxing": "Na, O at 0.3 Å, Pt at 1.6 Å, O at 3.0 Å", "on_the_relaxed_bare_face": "each element's outermost atom lies at a depth of 0.0 Å for Na, 0.1 Å for O and 1.5 Å for Pt", "hse06_gap_eV": 3.19, "r2scan_rvv10_gap_without_spin_orbit_coupling_eV": 1.97, "spin_orbit_coupling_included": true, "bare_ionisation_energy_eV": 3.63, "bare_electron_affinity_eV": 0.44}, "film": {"formula": "Ca2Ge", "space_group": "Pnma", "lattice_lengths_A": [7.615, 4.823, 8.999], "face": "(100)", "cells_in_the_ending": 1, "outer_planes_before_relaxing": "Ca, Ca at 1.0 Å, Ge₂ at 1.8 Å, Ca at 2.5 Å (the cut goes through a plane of Ca₂, and leaves it partly filled, with Ca)", "on_the_relaxed_bare_face": "each element's outermost atom lies at a depth of 0.0 Å for Ca and 1.1 Å for Ge", "note": "The lattice lengths are the unstrained crystal's, and the bare levels the strained film's.", "hse06_gap_eV": 0.69, "r2scan_rvv10_gap_without_spin_orbit_coupling_eV": 0.56, "spin_orbit_coupling_included": true, "bare_ionisation_energy_eV": 2.33, "bare_electron_affinity_eV": 1.64}, "fit": "2 cells of Ca₂Ge(100) on 6 of Na₂PtO₂(001), with [001] along [010], in 85.4 Å² and 192 atoms; the film is strained by +0.9% and −2.5% in the plane and +0.7% along its normal", "values": {"valence_offset_eV": 2.65, "conduction_offset_eV": 0.16, "work_of_separation_J_per_m2": 1.41, "shortest_distance_across_A": 2.2, "interface_dipole_eV": 1.35, "alignment": "staggered (type II), with the lower conduction edge in Na₂PtO₂ and the higher valence edge in Ca₂Ge"}, "standard_errors": {}, "definitions": {"valence_offset_eV": "The film's valence edge less the substrate's.", "conduction_offset_eV": "The film's conduction edge less the substrate's.", "work_of_separation_J_per_m2": "The energy to part the interface into two relaxed slabs, with the film still strained.", "shortest_distance_across_A": "The shortest distance between an atom of the substrate and one of the film.", "interface_dipole_eV": "How far joining raises the film's levels against the substrate's, from where a common vacuum level puts them."}, "search": ["the learned potential PET-MAD, with D3's dispersion, relaxed 32 placings, and has a work of separation of 1.62 J/m² for this one", "Na₂PtO₂ ends, before relaxing and in one cell of its face, in Na, O at 0.3 Å, Pt at 1.6 Å, O at 3.0 Å", "Ca₂Ge ends, before relaxing and in one cell of its face, in Ca, Ca at 1.0 Å, Ge₂ at 1.8 Å, Ca at 2.5 Å (the cut goes through a plane of Ca₂, and leaves it partly filled, with Ca)"], "other_endings": [], "bonding": "shortest distance across 2.20 Å (Ca–O, the film's atom first); contacts within 1.17 times their covalent radii and 0.7 Å of both atoms' shortest: Ca–O 7.0 per nm² at 2.20–2.43 Å, Ge–Na 5.9 per nm² at 2.96–3.10 Å, Ca–Na 2.3 per nm² at 3.68–3.71 Å", "structure": {"cell_A": [[0.0, 9.078, 0.0], [-9.408, 0.0, 0.0], [0.0, 0.0, 53.76]], "symbols": "Na O Pt O Na Na O Pt O Na Na O Pt O Na Na O Pt O Na Na O Pt O Na Na O Pt O Na Na O Pt O Na Na O Pt O Na Na O Pt O Na Na O Pt O Na Na O Pt O Na Na O Pt O Na Na O Pt O Na Na O Pt O Na Na O Pt O Na Na O Pt O Na Na O Pt O Na Na O Pt O Na Na O Pt O Na Na O Pt O Na Na O Pt O Na Na O Pt O Na Na O Pt O Na Na O Pt O Na Ca Ca Ge Ge Ca Ca Ca Ca Ge Ge Ca Ca Ca Ca Ge Ge Ca Ca Ca Ca Ge Ge Ca Ca Ca Ca Ge Ge Ca Ca Ca Ca Ge Ge Ca Ca Ca Ca Ge Ge Ca Ca Ca Ca Ge Ge Ca Ca Ca Ca Ge Ge Ca Ca Ca Ca Ge Ge Ca Ca Ca Ca Ge Ge Ca Ca Ca Ca Ge Ge Ca Ca", "substrate_atoms": 120, "positions_from_the_learned_potential_A": [[-3.14, 4.55, 6.52], [-6.27, 2.28, 6.7], [-4.7, 2.27, 8.0], [-6.27, 2.27, 9.33], [-6.27, 0.0, 9.71], [-4.7, 2.27, 11.06], [-4.7, 4.54, 11.42], [-6.27, 4.54, 12.74], [-4.7, 4.54, 14.06], [-4.7, 2.27, 14.39], [-3.14, 4.54, 15.77], [-6.27, 2.27, 16.09], [-4.7, 2.27, 17.42], [-3.13, 2.27, 18.75], [-6.28, 0.01, 19.08], [-4.7, 2.27, 20.42], [-4.7, 4.57, 20.81], [-6.29, 0.02, 22.2], [-4.7, 9.05, 23.53], [-4.69, 2.26, 23.68], [-3.14, 0.01, 6.52], [-6.27, 6.82, 6.7], [-4.7, 6.81, 8.0], [-6.27, 6.81, 9.33], [-6.27, 4.54, 9.71], [-4.7, 6.81, 11.06], [-4.7, 9.08, 11.42], [-6.27, 9.08, 12.74], [-4.7, 9.08, 14.06], [-4.7, 6.81, 14.39], [-3.14, 9.08, 15.77], [-6.27, 6.81, 16.09], [-4.7, 6.81, 17.42], [-3.13, 6.82, 18.74], [-6.28, 4.53, 19.03], [-4.7, 6.82, 20.3], [-4.71, 9.06, 20.89], [-6.28, 4.52, 22.12], [-4.7, 4.56, 23.4], [-4.69, 6.83, 23.04], [-0.0, 4.55, 6.52], [-3.13, 2.28, 6.7], [-1.56, 2.27, 8.0], [-3.13, 2.27, 9.33], [-3.14, 0.0, 9.71], [-1.56, 2.27, 11.06], [-1.57, 4.54, 11.42], [-3.14, 4.54, 12.74], [-1.57, 4.54, 14.06], [-1.57, 2.27, 14.39], [-0.0, 4.54, 15.77], [-3.14, 2.27, 16.09], [-1.57, 2.27, 17.42], [-9.41, 2.27, 18.74], [-3.12, 0.01, 19.07], [-1.55, 2.27, 20.47], [-1.57, 4.54, 20.79], [-3.12, 0.02, 22.2], [-1.53, 0.01, 23.52], [-1.75, 2.24, 24.07], [-0.0, 0.01, 6.52], [-3.13, 6.82, 6.7], [-1.56, 6.81, 8.0], [-3.13, 6.81, 9.33], [-3.14, 4.54, 9.71], [-1.56, 6.81, 11.06], [-1.57, 9.08, 11.42], [-3.14, 9.08, 12.74], [-1.57, 9.08, 14.06], [-1.57, 6.81, 14.39], [-0.0, 9.08, 15.77], [-3.14, 6.81, 16.09], [-1.57, 6.81, 17.42], [-9.41, 6.82, 18.74], [-3.12, 4.54, 19.04], [-1.54, 6.81, 20.41], [-1.59, 0.0, 20.85], [-3.12, 4.52, 22.11], [-1.55, 4.5, 23.44], [-1.88, 6.81, 23.56], [-6.27, 4.55, 6.52], [-9.4, 2.28, 6.7], [-7.84, 2.27, 8.0], [-9.4, 2.27, 9.33], [-0.0, 0.0, 9.71], [-7.83, 2.27, 11.06], [-7.84, 4.54, 11.42], [0.0, 4.54, 12.74], [-7.84, 4.54, 14.06], [-7.84, 2.27, 14.39], [-6.27, 4.54, 15.77], [0.0, 2.27, 16.09], [-7.84, 2.27, 17.42], [-6.27, 2.27, 18.74], [-9.41, 0.01, 19.08], [-7.85, 2.27, 20.47], [-7.83, 4.54, 20.79], [-0.0, 9.07, 22.16], [-7.89, 0.02, 23.52], [-7.63, 2.24, 24.11], [-6.27, 0.01, 6.52], [-9.4, 6.82, 6.7], [-7.84, 6.81, 8.0], [-9.4, 6.81, 9.33], [-0.0, 4.54, 9.71], [-7.83, 6.81, 11.06], [-7.84, 9.08, 11.42], [0.0, 9.08, 12.74], [-7.84, 9.08, 14.06], [-7.84, 6.81, 14.39], [-6.27, 9.08, 15.77], [0.0, 6.81, 16.09], [-7.84, 6.81, 17.42], [-6.28, 6.82, 18.74], [-9.4, 4.54, 19.04], [-7.86, 6.81, 20.41], [-7.82, 0.0, 20.85], [-9.41, 4.52, 22.1], [-7.86, 4.49, 23.45], [-7.55, 6.81, 23.54], [-2.39, 1.57, 47.24], [-2.4, 6.97, 46.79], [-4.75, 8.89, 46.13], [-2.39, 4.28, 45.67], [-4.74, 2.73, 45.01], [-4.74, 6.18, 44.14], [-2.39, 0.33, 43.77], [-2.39, 3.92, 42.69], [-4.74, 2.26, 42.02], [-2.39, 6.8, 41.97], [-4.74, 8.46, 41.26], [-4.74, 4.85, 40.23], [-2.39, 1.63, 39.93], [-2.39, 7.1, 38.9], [-4.74, 8.75, 38.19], [-2.39, 4.21, 38.14], [-4.74, 2.56, 37.42], [-4.74, 6.17, 36.39], [-2.39, 0.31, 36.1], [-2.39, 3.92, 35.07], [-4.74, 2.26, 34.35], [-2.39, 6.8, 34.3], [-4.74, 8.46, 33.59], [-4.74, 4.85, 32.56], [-2.39, 1.63, 32.26], [-2.39, 7.1, 31.23], [-4.74, 8.75, 30.52], [-2.4, 4.2, 30.58], [-4.74, 2.54, 29.8], [-4.73, 6.27, 28.73], [-2.31, 0.3, 28.28], [-2.36, 3.85, 27.57], [-4.75, 2.31, 26.84], [-2.41, 6.76, 26.58], [-4.75, 8.68, 25.71], [-4.76, 4.98, 25.51], [-7.1, 1.57, 47.24], [-7.1, 6.97, 46.79], [-0.04, 8.89, 46.13], [-7.1, 4.28, 45.67], [-0.04, 2.73, 45.01], [-0.04, 6.18, 44.14], [-7.09, 0.33, 43.77], [-7.1, 3.92, 42.69], [-0.04, 2.26, 42.02], [-7.1, 6.8, 41.97], [-0.04, 8.46, 41.26], [-0.04, 4.85, 40.23], [-7.1, 1.63, 39.93], [-7.1, 7.1, 38.9], [-0.04, 8.75, 38.19], [-7.1, 4.21, 38.14], [-0.04, 2.56, 37.42], [-0.04, 6.17, 36.39], [-7.1, 0.31, 36.1], [-7.1, 3.92, 35.07], [-0.04, 2.26, 34.35], [-7.1, 6.8, 34.3], [-0.04, 8.46, 33.59], [-0.04, 4.85, 32.56], [-7.1, 1.63, 32.26], [-7.1, 7.1, 31.23], [-0.04, 8.75, 30.52], [-7.09, 4.19, 30.6], [-0.04, 2.57, 29.84], [-0.05, 6.34, 28.55], [-7.17, 0.3, 28.3], [-7.13, 3.86, 27.61], [-0.03, 2.25, 26.82], [-7.09, 6.76, 26.59], [-0.01, 8.78, 25.26], [-0.01, 4.8, 25.09]], "relaxed_positions_A": [[-3.14, 4.55, 6.52], [-6.27, 2.28, 6.7], [-4.7, 2.27, 8.0], [-6.27, 2.27, 9.33], [-6.27, 0.0, 9.71], [-4.7, 2.27, 11.06], [-4.7, 4.54, 11.42], [-6.27, 4.54, 12.74], [-4.7, 4.54, 14.06], [-4.7, 2.27, 14.39], [-3.14, 4.54, 15.77], [-6.27, 2.27, 16.09], [-4.7, 2.27, 17.42], [-3.13, 2.27, 18.74], [-6.28, 0.01, 19.08], [-4.71, 2.28, 20.44], [-4.71, 4.58, 20.77], [-6.29, 0.02, 22.17], [-4.71, 9.07, 23.48], [-4.7, 2.27, 23.72], [-3.14, 0.01, 6.52], [-6.27, 6.82, 6.7], [-4.7, 6.81, 8.0], [-6.27, 6.81, 9.33], [-6.27, 4.54, 9.71], [-4.7, 6.81, 11.06], [-4.7, 9.08, 11.42], [-6.27, 9.08, 12.74], [-4.7, 9.08, 14.06], [-4.7, 6.81, 14.39], [-3.14, 9.08, 15.77], [-6.27, 6.81, 16.09], [-4.7, 6.81, 17.42], [-3.13, 6.82, 18.73], [-6.28, 4.53, 19.04], [-4.7, 6.82, 20.32], [-4.71, 9.07, 20.85], [-6.29, 4.52, 22.08], [-4.7, 4.55, 23.37], [-4.71, 6.83, 23.09], [-0.0, 4.55, 6.52], [-3.13, 2.28, 6.7], [-1.56, 2.27, 8.0], [-3.13, 2.27, 9.33], [-3.14, 0.0, 9.71], [-1.56, 2.27, 11.06], [-1.57, 4.54, 11.42], [-3.14, 4.54, 12.74], [-1.57, 4.54, 14.06], [-1.57, 2.27, 14.39], [0.0, 4.54, 15.77], [-3.14, 2.27, 16.09], [-1.57, 2.27, 17.42], [-9.41, 2.26, 18.74], [-3.13, 0.01, 19.08], [-1.55, 2.26, 20.51], [-1.58, 4.54, 20.75], [-3.13, 0.02, 22.17], [-1.53, 0.02, 23.46], [-1.81, 2.2, 24.29], [-0.0, 0.01, 6.52], [-3.13, 6.82, 6.7], [-1.56, 6.81, 8.0], [-3.13, 6.81, 9.33], [-3.14, 4.54, 9.71], [-1.56, 6.81, 11.06], [-1.57, 9.08, 11.42], [-3.14, 9.08, 12.74], [-1.57, 9.08, 14.06], [-1.57, 6.81, 14.39], [0.0, 9.08, 15.77], [-3.14, 6.81, 16.09], [-1.57, 6.81, 17.42], [-9.41, 6.81, 18.73], [-3.13, 4.53, 19.04], [-1.54, 6.81, 20.45], [-1.6, -0.0, 20.81], [-3.12, 4.52, 22.08], [-1.55, 4.45, 23.39], [-1.89, 6.8, 23.62], [-6.27, 4.55, 6.52], [-9.4, 2.28, 6.7], [-7.84, 2.27, 8.0], [-9.4, 2.27, 9.33], [-0.0, 0.0, 9.71], [-7.83, 2.27, 11.06], [-7.84, 4.54, 11.42], [0.0, 4.54, 12.74], [-7.84, 4.54, 14.06], [-7.84, 2.27, 14.39], [-6.27, 4.54, 15.77], [0.0, 2.27, 16.09], [-7.84, 2.27, 17.42], [-6.27, 2.27, 18.74], [-9.41, 0.01, 19.09], [-7.86, 2.26, 20.52], [-7.83, 4.54, 20.75], [-0.0, 9.08, 22.12], [-7.89, 0.03, 23.46], [-7.58, 2.19, 24.33], [-6.27, 0.01, 6.52], [-9.4, 6.82, 6.7], [-7.84, 6.81, 8.0], [-9.4, 6.81, 9.33], [-0.0, 4.54, 9.71], [-7.83, 6.81, 11.06], [-7.84, 9.08, 11.42], [0.0, 9.08, 12.74], [-7.84, 9.08, 14.06], [-7.84, 6.81, 14.39], [-6.27, 9.08, 15.77], [0.0, 6.81, 16.09], [-7.84, 6.81, 17.42], [-6.28, 6.82, 18.73], [-9.41, 4.53, 19.04], [-7.86, 6.81, 20.45], [-7.82, -0.0, 20.81], [-9.41, 4.51, 22.07], [-7.86, 4.44, 23.39], [-7.55, 6.8, 23.6], [-2.39, 1.6, 47.27], [-2.39, 7.0, 46.83], [-4.74, 8.92, 46.17], [-2.38, 4.31, 45.71], [-4.73, 2.76, 45.05], [-4.73, 6.21, 44.18], [-2.38, 0.36, 43.81], [-2.38, 3.95, 42.73], [-4.74, 2.29, 42.06], [-2.38, 6.83, 42.01], [-4.74, 8.49, 41.29], [-4.74, 4.88, 40.26], [-2.38, 1.66, 39.97], [-2.38, 7.13, 38.94], [-4.74, 8.78, 38.22], [-2.38, 4.24, 38.17], [-4.74, 2.59, 37.46], [-4.74, 6.2, 36.43], [-2.38, 0.34, 36.13], [-2.38, 3.95, 35.11], [-4.74, 2.29, 34.39], [-2.38, 6.83, 34.34], [-4.74, 8.49, 33.62], [-4.74, 4.88, 32.6], [-2.38, 1.66, 32.3], [-2.38, 7.13, 31.27], [-4.74, 8.78, 30.56], [-2.39, 4.25, 30.55], [-4.73, 2.55, 29.79], [-4.73, 6.25, 28.81], [-2.3, 0.29, 28.3], [-2.35, 3.85, 27.56], [-4.74, 2.31, 26.78], [-2.38, 6.76, 26.53], [-4.73, 8.66, 25.72], [-4.74, 5.01, 25.52], [-7.09, 1.6, 47.27], [-7.09, 7.0, 46.83], [-0.03, 8.92, 46.17], [-7.09, 4.31, 45.71], [-0.03, 2.76, 45.05], [-0.03, 6.21, 44.18], [-7.09, 0.36, 43.81], [-7.09, 3.95, 42.73], [-0.03, 2.29, 42.06], [-7.09, 6.83, 42.01], [-0.03, 8.49, 41.29], [-0.03, 4.88, 40.26], [-7.09, 1.66, 39.97], [-7.09, 7.13, 38.94], [-0.03, 8.78, 38.22], [-7.09, 4.24, 38.17], [-0.03, 2.59, 37.46], [-0.03, 6.2, 36.43], [-7.09, 0.34, 36.13], [-7.09, 3.95, 35.11], [-0.03, 2.29, 34.39], [-7.09, 6.83, 34.34], [-0.03, 8.49, 33.62], [-0.03, 4.88, 32.6], [-7.09, 1.66, 32.3], [-7.09, 7.13, 31.27], [-0.03, 8.78, 30.56], [-7.08, 4.25, 30.55], [-0.03, 2.59, 29.84], [-0.04, 6.34, 28.63], [-7.16, 0.29, 28.3], [-7.12, 3.86, 27.58], [-0.03, 2.23, 26.81], [-7.09, 6.76, 26.53], [-0.02, 8.74, 25.31], [-0.01, 4.79, 25.11]], "largest_force_eV_per_A": 0.036}, "notes_on_the_results": {"warnings": ["Ca₂Ge's bare levels, and so the dipole, are those of its partly filled plane, and may be far from a real surface's. So may the line-up, where the crystals hardly bond."]}, "run_times": ["structure search with the learned potential PET-MAD and D3 (192 atoms): 324 s on 16 vCPUs (AMD EPYC).", "r²SCAN+rVV10 potentials and edges of a bulk crystal in our DFT code, 2 runs (5 to 12 atoms): 5 to 6 s each on 16 vCPUs (AMD EPYC).", "HSE06 band edges of a bulk crystal in our DFT code, 2 runs (5 to 12 atoms): 7 to 10 s each on 16 vCPUs (AMD EPYC).", "r²SCAN+rVV10 relaxation of a slab in our DFT code (192 atoms): 1,538 s on 16 vCPUs (AMD EPYC).", "r²SCAN+rVV10 single point of a slab in our DFT code, 3 runs (72 to 192 atoms): 66 to 302 s each on 16 vCPUs (AMD EPYC, Intel Xeon).", "r²SCAN+rVV10 relaxation of a slab in our DFT code, 2 runs (72 to 120 atoms): 49 to 64 s each on 16 vCPUs (AMD EPYC)."]}